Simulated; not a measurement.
{"formula": "ScMo2O7F", "space_group": "P2/c", "property": "effective masses", "method": {"name": "r²SCAN without spin–orbit coupling or phonons, as the bare bands' conductivity masses, averaged over each edge's carriers at 300 K", "program": "The DFT code and BoltzTraP2 26.3.1", "known_error": "In our tests against HSE06 with spin–orbit coupling, r²SCAN's mean masses were 8% off for the electrons of 12 semiconductors and 13% off for the holes of nine, which were mostly too light."}, "notes": ["A carrier's mass is the harmonic mean over directions.", "The distance to the next band is the least at one k-point, among the states within 0.1 eV of the edge.", "Values are capped at 50 mₑ. A heavier mass is only rough, and the interpolation's noise can make it far too light.", "Coordinates of k are in the reciprocal axes of the conventional cell.", "The remaining notes are on the crystal's structure and ground state.", "The gap in r²SCAN is typically 20 to 30% too narrow, by our tests."], "structure": {"cell": {"a": 4.054, "b": 6.325, "c": 11.219, "beta": 90.32}, "sites": [["Sc", "2e", 0, 0.2154, 0.25], ["Mo", "4g", 0.0908, 0.3185, 0.5927], ["O", "2e", 0, 0.5608, 0.25], ["O", "4g", 0.0018, 0.3458, 0.069], ["O", "4g", 0.0153, 0.0574, 0.6325], ["O", "4g", 0.4875, 0.3334, 0.9046], ["F", "2f", 0.5, 0.2138, 0.25]], "relaxed_in": "r²SCAN", "starting_structure": "a guess, made by putting other elements into another crystal's structure, and relaxing or resizing it with learned potentials"}, "values": {"electron_mass_mₑ": 1.5, "electron_masses_by_direction_mₑ": {"at 12° from [10−1]": 0.84, "at 32° from the normal to the bc plane": 1.2, "along b": "over 50"}, "electron_density_of_states_mass_mₑ": 3.0, "effective_density_of_conduction_states_at_300_K_per_cm3": 1.3e+20, "conduction_bottom_at": "Γ", "distance_to_the_next_conduction_band_eV": 0.12, "hole_mass_mₑ": 2.2, "hole_masses_by_direction_mₑ": {"along a": 0.93, "along c": 3.3, "along b": "over 50"}, "hole_density_of_states_mass_mₑ": 4.4, "effective_density_of_valence_states_at_300_K_per_cm3": 2.3e+20, "valence_top_at": "zone-boundary point k = (0.5, 0, 0)", "distance_to_the_next_valence_band_eV": 0.0}, "ground_state": {"method": "r²SCAN", "program": "dft", "energy_above_hull_meV_per_atom": 0, "magnetic_order": "none"}, "notes_on_the_results": {"notes": ["Electrons, whose edge lies at Γ: 0.84 mₑ at 12° from [10−1], 1.17 at 32° from the normal to the bc plane and 220 along b, with a harmonic mean of 1.46. Their density-of-states mass, with all bands and valleys, is 2.98 mₑ. At the edge's own wavevector, the next band lies 0.20 eV higher. Among the states within 0.1 eV of the edge, that vertical distance falls to about 0.12 eV.", "Holes, whose edge lies at the zone-boundary point k = (0.5, 0, 0): 0.93 mₑ along a, 3.29 along c and 73 along b, with a harmonic mean of 2.15. Their density-of-states mass, with all bands and valleys, is 4.41 mₑ. At the edge's own wavevector, the next band lies 0.11 eV lower. Among the states within 0.1 eV of the edge, that vertical distance falls to zero."]}, "run_times": {"this_property": ["r²SCAN single point with band energies, 5 runs (22 atoms, 30 k-points): from 9 s (bands at 63 k-points) to 28 s (bands at 320 k-points) on 16 vCPUs (AMD EPYC), summing to 1.8 min.", "r²SCAN single point with band energies (22 atoms, 30 k-points, bands at 2 k-points): 15 s on 4 vCPUs (AMD EPYC).", "BoltzTraP2, band interpolation and Boltzmann transport (22 atoms, 10 bands, 579 irreducible k-points): 6 s on 4 vCPUs (AMD EPYC).", "Together these used 30 vCPU-minutes."]}}